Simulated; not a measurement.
{"material": "Cmc2₁ Ge₂ON₂(110) on I4₁/amd ZrSiO₄(110)", "family": "junctions of semiconductors and insulators", "design": {"substrate": "ZrSiO4", "film": "Ge2ON2", "fit": 1}, "method": "One abrupt interface between two stoichiometric slabs in vacuum, at 0 K, with the film strained to the substrate. Indices are on the axes of each space group's standard setting. Each crystal was relaxed beforehand in r²SCAN+rVV10 in VASP. The learned potential PET-MAD ranked its faces and endings, and with D3 chose the arrangement, and but for magnetic metals and some other magnets set the film's thinning and inner displacements and each slab's far face, which DFT holds as they are. r²SCAN+rVV10 in our DFT code (PAW, 480 eV, dipole correction) relaxed up to 6 Å on each side of the interface, and the same atoms of each slab alone, for up to three pairs of endings. The values are those of the pair with the highest work of separation less the cost of its two cuts, which is the potential's less what the bare slabs gain in DFT. Band edges are those of the unstrained bulk crystals in HSE06, plus any spin–orbit shift from r²SCAN in VASP, lined up by the atoms' potentials in each slab's middle, and followed to the interface along any field there.", "check_against_measurements": {"summary": "The valence offsets were compared with published measurements on 103 pairs, whatever face was measured, and the conduction offsets on 40, many of them derived from measured gaps. They were 0.91 and 0.93 eV off (root mean square). Half of the valence offsets were within 0.38 eV, but 19 missed by over 1 eV, and the worst by 3.9 eV. Sorted afterwards, those with a face that is said to be made neutral by a partly filled plane, or with a warning of a field, did no better than predicting no change, and those with a gap of over 6 eV were about 1.2 eV off. The work and the dipole are unchecked. About a fifth of the library was added after this comparison: most of its magnets, ordered alloys and semimetals, every crystal of over 24 atoms, and those with Pr, Nd or a noble gas.", "properties": {"valence offset": {"bar": "missed, with a mean error in a change of 0.92 eV, against a bar of 0.35 and 1.76 for predicting no change", "least_change_taken_as_resolved": "0.95 eV"}, "conduction offset": {"bar": "missed, with a mean error in a change of 0.70 eV, against a bar of 0.35 and 1.42 for predicting no change", "least_change_taken_as_resolved": "0.95 eV"}}}, "warnings": ["Nothing tests how far the two crystals would react in time, or whether this interface could be grown. Other faces, endings or oxygen contents can give very different values."], "caution": "Some of these results are doubtful; see the notes after them.", "substrate": {"formula": "ZrSiO4", "space_group": "I4_1/amd", "lattice_lengths_A": [6.605, 6.605, 5.99], "face": "(110)", "cells_in_the_ending": 1, "outer_planes_before_relaxing": "O₂, ZrSi at 0.9 Å, O₂ at 1.7 Å, O₂ at 2.3 Å", "on_the_relaxed_bare_face": "each element's outermost atom lies at a depth of 0.0 Å for O, 0.8 Å for Si and 1.0 Å for Zr", "hse06_gap_eV": 6.49, "r2scan_rvv10_gap_without_spin_orbit_coupling_eV": 5.27, "spin_orbit_coupling_included": true, "bare_ionisation_energy_eV": 9.27, "bare_electron_affinity_eV": 2.78}, "film": {"formula": "Ge2ON2", "space_group": "Cmc2_1", "lattice_lengths_A": [9.301, 5.747, 5.109], "face": "(110)", "cells_in_the_ending": 1, "outer_planes_before_relaxing": "GeN, O at 0.4 Å, GeN at 1.4 Å, GeN at 1.9 Å", "on_the_relaxed_bare_face": "each element's outermost atom lies at a depth of 0.0 Å for N, 0.4 Å for Ge and 0.5 Å for O", "note": "The lattice lengths are the unstrained crystal's, and the bare levels the strained film's.", "hse06_gap_eV": 4.46, "r2scan_rvv10_gap_without_spin_orbit_coupling_eV": 3.38, "spin_orbit_coupling_included": true, "bare_ionisation_energy_eV": 7.84, "bare_electron_affinity_eV": 3.39}, "fit": "2 cells of Ge₂ON₂(110) on 2 of ZrSiO₄(110), with [1-10] along [1-1-1], in 56.0 Å² and 176 atoms; the film is strained by +4.9% and −4.5% in the plane and −0.2% along its normal", "values": {"valence_offset_eV": 2.01, "conduction_offset_eV": -0.02, "work_of_separation_J_per_m2": 1.12, "shortest_distance_across_A": 1.73, "interface_dipole_eV": 0.59, "alignment": "between types I and II, as the two conduction edges are nearly level"}, "standard_errors": {}, "definitions": {"valence_offset_eV": "The film's valence edge less the substrate's.", "conduction_offset_eV": "The film's conduction edge less the substrate's.", "work_of_separation_J_per_m2": "The energy to part the interface into two relaxed slabs, with the film still strained.", "shortest_distance_across_A": "The shortest distance between an atom of the substrate and one of the film.", "interface_dipole_eV": "How far joining raises the film's levels against the substrate's, from where a common vacuum level puts them."}, "search": ["the learned potential PET-MAD, with D3's dispersion, relaxed 32 placings, and has a work of separation of 1.11 J/m² for this one", "ZrSiO₄ ends, before relaxing and in one cell of its face, in O₂, ZrSi at 0.9 Å, O₂ at 1.7 Å, O₂ at 2.3 Å", "Ge₂ON₂ ends, before relaxing and in one cell of its face, in GeN, O at 0.4 Å, GeN at 1.4 Å, GeN at 1.9 Å"], "other_endings": [], "bonding": "shortest distance across 1.73 Å (Ge–O, the film's atom first); contacts within 1.17 times their covalent radii and 0.7 Å of both atoms' shortest: Ge–O 3.6 per nm² at 1.73–1.89 Å, N–Si 1.8 per nm² at 1.75 Å", "structure": {"cell_A": [[5.548, 0.0, 0.0], [0.918, 10.084, 0.0], [0.0, 0.0, 51.2]], "symbols": "O O Zr Si O O O O Zr Si O O O O Zr Si O O O O Zr Si O O O O Zr Si O O O O Zr Si O O O O Zr Si O O O O Zr Si O O O O Zr Si O O O O Zr Si O O O O Zr Si O O O O Zr Si O O O O Zr Si O O O O Zr Si O O O O Zr Si O O O O Zr Si O O N Ge O N Ge Ge N O Ge N N Ge O N Ge Ge N O Ge N N Ge O N Ge Ge N O Ge N N Ge O N Ge Ge N O Ge N N Ge O N Ge Ge N O Ge N N Ge O N Ge Ge N O Ge N N Ge O N Ge Ge N O Ge N N Ge O N Ge Ge N O Ge N", "substrate_atoms": 96, "positions_from_the_learned_potential_A": [[4.2, 1.09, 6.84], [4.6, 3.94, 6.83], [6.0, 5.04, 7.87], [4.39, 2.52, 7.63], [3.04, 2.24, 8.57], [5.73, 2.82, 8.59], [1.32, 0.42, 9.27], [1.9, 4.63, 9.28], [1.62, 2.52, 10.1], [3.23, 5.04, 10.13], [5.41, 1.36, 10.99], [3.37, 3.68, 10.98], [0.6, 3.68, 11.58], [2.64, 1.36, 11.58], [4.39, 2.52, 12.45], [0.46, 5.04, 12.45], [4.7, 4.6, 13.31], [4.08, 0.44, 13.31], [2.92, 2.96, 13.92], [0.31, 2.08, 13.92], [3.23, 5.04, 14.78], [1.62, 2.52, 14.78], [1.47, 3.89, 15.65], [1.76, 1.15, 15.65], [4.54, 1.15, 16.26], [4.24, 3.89, 16.26], [2.77, 0.0, 17.12], [4.39, 2.52, 17.12], [3.09, 2.08, 17.98], [5.7, 2.96, 17.98], [1.3, 0.44, 18.59], [1.93, 4.6, 18.59], [1.62, 2.52, 19.45], [3.23, 5.04, 19.45], [5.4, 1.4, 20.27], [3.37, 3.66, 20.3], [0.61, 3.73, 20.9], [2.58, 1.33, 20.92], [4.38, 2.52, 21.74], [5.97, 5.07, 21.78], [4.63, 4.64, 22.57], [4.21, 0.41, 22.45], [2.94, 2.88, 23.26], [0.31, 2.23, 23.18], [0.08, 0.18, 23.97], [1.6, 2.55, 24.19], [1.65, 3.96, 24.96], [1.52, 1.16, 24.96], [1.88, 6.14, 6.84], [2.28, 8.98, 6.83], [3.69, 10.08, 7.87], [2.08, 7.56, 7.63], [0.72, 7.28, 8.57], [3.42, 7.86, 8.59], [4.55, 5.46, 9.27], [5.14, 9.67, 9.28], [4.85, 7.56, 10.1], [5.55, 0.0, 10.13], [3.1, 6.4, 10.99], [1.06, 8.72, 10.98], [3.83, 8.72, 11.58], [5.87, 6.41, 11.58], [2.08, 7.56, 12.45], [3.69, 10.08, 12.45], [2.39, 9.65, 13.31], [1.76, 5.48, 13.31], [6.15, 8.0, 13.92], [3.55, 7.12, 13.92], [0.92, 10.08, 14.78], [4.85, 7.56, 14.78], [4.7, 8.93, 15.65], [5.0, 6.2, 15.65], [2.22, 6.2, 16.26], [1.93, 8.93, 16.26], [6.01, 5.04, 17.12], [2.08, 7.56, 17.12], [0.77, 7.12, 17.98], [3.38, 8.0, 17.98], [4.54, 5.48, 18.59], [5.16, 9.65, 18.59], [4.85, 7.56, 19.45], [0.92, 10.08, 19.45], [3.09, 6.38, 20.38], [1.07, 8.74, 20.37], [3.84, 8.64, 20.94], [5.86, 6.48, 21.0], [2.07, 7.57, 21.88], [3.74, 10.04, 21.75], [2.49, 9.53, 22.66], [1.74, 5.53, 22.66], [6.15, 7.92, 23.74], [3.56, 7.1, 23.82], [3.15, 4.93, 24.04], [4.99, 7.23, 24.71], [4.1, 0.17, 25.1], [4.94, 5.56, 25.08], [0.67, 4.96, 44.37], [1.17, 6.53, 43.91], [2.73, 7.29, 43.95], [5.54, 7.6, 43.09], [5.46, 4.33, 42.86], [3.9, 6.91, 42.64], [3.86, 5.12, 42.37], [0.99, 4.8, 41.5], [2.68, 4.45, 41.13], [3.3, 7.68, 41.11], [3.05, 5.17, 39.49], [3.58, 6.91, 39.47], [5.26, 7.36, 39.1], [2.49, 7.69, 38.23], [2.39, 4.41, 37.95], [0.83, 6.99, 37.79], [0.82, 5.2, 37.48], [3.54, 4.88, 36.7], [5.19, 4.48, 36.26], [5.8, 7.72, 36.22], [5.54, 5.17, 34.61], [6.07, 6.91, 34.59], [2.19, 7.36, 34.21], [4.97, 7.69, 33.35], [4.87, 4.41, 33.07], [3.31, 6.99, 32.91], [3.3, 5.2, 32.6], [0.47, 4.88, 31.82], [2.13, 4.48, 31.38], [2.75, 7.73, 31.35], [2.53, 5.19, 29.74], [2.92, 6.97, 29.68], [4.51, 7.5, 29.16], [1.74, 7.8, 28.56], [1.91, 4.48, 28.16], [5.72, 7.1, 27.94], [5.9, 5.33, 27.79], [3.08, 5.17, 26.96], [4.75, 4.57, 26.66], [5.17, 7.85, 26.34], [1.13, 10.0, 44.37], [0.71, 1.49, 43.91], [2.28, 2.25, 43.95], [5.08, 2.56, 43.09], [5.91, 9.37, 42.86], [3.44, 1.87, 42.64], [3.4, 0.08, 42.37], [1.45, 9.84, 41.5], [3.13, 9.49, 41.13], [2.85, 2.63, 41.11], [2.59, 0.13, 39.49], [3.12, 1.87, 39.47], [4.8, 2.32, 39.1], [2.03, 2.65, 38.23], [2.85, 9.45, 37.95], [0.37, 1.95, 37.79], [0.36, 0.15, 37.48], [4.0, 9.92, 36.7], [5.65, 9.52, 36.26], [5.34, 2.67, 36.22], [5.08, 0.13, 34.61], [5.61, 1.87, 34.59], [1.73, 2.32, 34.21], [4.51, 2.65, 33.35], [5.33, 9.45, 33.07], [2.85, 1.95, 32.91], [2.84, 0.15, 32.6], [0.93, 9.92, 31.82], [2.58, 9.52, 31.38], [2.28, 2.69, 31.35], [1.97, 0.21, 29.77], [2.53, 1.94, 29.69], [4.19, 2.41, 29.32], [1.45, 2.73, 28.43], [2.07, 9.55, 28.32], [5.27, 2.11, 27.91], [5.17, 0.28, 27.82], [3.2, 9.88, 27.04], [4.86, 9.63, 26.69], [4.75, 2.85, 26.37]], "relaxed_positions_A": [[4.2, 1.09, 6.84], [4.6, 3.94, 6.83], [6.0, 5.04, 7.87], [4.39, 2.52, 7.63], [3.04, 2.24, 8.57], [5.73, 2.82, 8.59], [1.32, 0.42, 9.27], [1.9, 4.63, 9.28], [1.62, 2.52, 10.1], [3.23, 5.04, 10.13], [5.41, 1.36, 10.99], [3.37, 3.68, 10.98], [0.6, 3.68, 11.58], [2.64, 1.36, 11.58], [4.39, 2.52, 12.45], [0.46, 5.04, 12.45], [4.7, 4.6, 13.31], [4.08, 0.44, 13.31], [2.92, 2.96, 13.92], [0.31, 2.08, 13.92], [3.23, 5.04, 14.78], [1.62, 2.52, 14.78], [1.47, 3.89, 15.65], [1.76, 1.15, 15.65], [4.54, 1.15, 16.26], [4.24, 3.89, 16.26], [2.77, 0.0, 17.12], [4.39, 2.52, 17.12], [3.09, 2.08, 17.98], [5.7, 2.96, 17.98], [1.3, 0.44, 18.59], [1.93, 4.6, 18.59], [1.62, 2.52, 19.45], [3.23, 5.04, 19.45], [5.39, 1.4, 20.25], [3.37, 3.66, 20.29], [0.61, 3.74, 20.89], [2.57, 1.33, 20.91], [4.38, 2.53, 21.74], [5.97, 5.07, 21.78], [4.62, 4.63, 22.56], [4.2, 0.41, 22.43], [2.94, 2.87, 23.26], [0.32, 2.22, 23.16], [0.07, 0.17, 23.96], [1.59, 2.54, 24.18], [1.63, 3.96, 24.95], [1.5, 1.14, 24.95], [1.88, 6.14, 6.84], [2.28, 8.98, 6.83], [3.69, 10.08, 7.87], [2.08, 7.56, 7.63], [0.72, 7.28, 8.57], [3.42, 7.86, 8.59], [4.55, 5.46, 9.27], [5.14, 9.67, 9.28], [4.85, 7.56, 10.1], [5.55, 0.0, 10.13], [3.1, 6.4, 10.99], [1.06, 8.72, 10.98], [3.83, 8.72, 11.58], [5.87, 6.41, 11.58], [2.08, 7.56, 12.45], [3.69, 10.08, 12.45], [2.39, 9.65, 13.31], [1.76, 5.48, 13.31], [6.15, 8.0, 13.92], [3.55, 7.12, 13.92], [0.92, 10.08, 14.78], [4.85, 7.56, 14.78], [4.7, 8.93, 15.65], [5.0, 6.2, 15.65], [2.22, 6.2, 16.26], [1.93, 8.93, 16.26], [6.01, 5.04, 17.12], [2.08, 7.56, 17.12], [0.77, 7.12, 17.98], [3.38, 8.0, 17.98], [4.54, 5.48, 18.59], [5.16, 9.65, 18.59], [4.85, 7.56, 19.45], [0.92, 10.08, 19.45], [3.09, 6.39, 20.37], [1.07, 8.73, 20.36], [3.84, 8.64, 20.93], [5.86, 6.48, 20.99], [2.08, 7.56, 21.89], [3.74, 10.04, 21.74], [2.49, 9.53, 22.65], [1.74, 5.53, 22.66], [6.14, 7.92, 23.7], [3.55, 7.11, 23.78], [3.15, 4.93, 24.05], [4.97, 7.24, 24.69], [4.06, 0.19, 25.06], [4.93, 5.58, 25.05], [0.69, 4.96, 44.35], [1.19, 6.54, 43.88], [2.75, 7.3, 43.92], [5.55, 7.6, 43.07], [5.47, 4.34, 42.84], [3.91, 6.91, 42.62], [3.88, 5.12, 42.34], [1.01, 4.8, 41.48], [2.69, 4.45, 41.1], [3.32, 7.68, 41.08], [3.07, 5.18, 39.47], [3.6, 6.92, 39.45], [5.27, 7.37, 39.07], [2.5, 7.69, 38.21], [2.41, 4.41, 37.92], [0.84, 6.99, 37.76], [0.84, 5.2, 37.46], [3.56, 4.89, 36.67], [5.21, 4.49, 36.24], [5.82, 7.72, 36.2], [5.55, 5.18, 34.59], [6.08, 6.92, 34.57], [2.21, 7.37, 34.19], [4.99, 7.69, 33.33], [4.89, 4.41, 33.04], [3.33, 6.99, 32.88], [3.32, 5.2, 32.57], [0.49, 4.89, 31.79], [2.14, 4.49, 31.36], [2.77, 7.73, 31.31], [2.53, 5.2, 29.7], [2.91, 6.97, 29.66], [4.49, 7.53, 29.09], [1.73, 7.81, 28.54], [1.91, 4.49, 28.12], [5.72, 7.11, 27.91], [5.9, 5.35, 27.75], [3.07, 5.19, 26.91], [4.75, 4.57, 26.64], [5.18, 7.87, 26.3], [1.14, 10.01, 44.35], [0.73, 1.5, 43.88], [2.29, 2.25, 43.92], [5.09, 2.56, 43.07], [5.93, 9.38, 42.84], [3.46, 1.87, 42.62], [3.42, 0.08, 42.34], [1.47, 9.85, 41.48], [3.15, 9.49, 41.1], [2.86, 2.64, 41.08], [2.61, 0.13, 39.47], [3.14, 1.88, 39.45], [4.81, 2.32, 39.07], [2.04, 2.65, 38.21], [2.87, 9.45, 37.92], [0.39, 1.95, 37.76], [0.38, 0.16, 37.46], [4.01, 9.93, 36.67], [5.67, 9.53, 36.24], [5.36, 2.68, 36.2], [5.09, 0.13, 34.59], [5.63, 1.88, 34.57], [1.75, 2.32, 34.19], [4.53, 2.65, 33.33], [5.35, 9.45, 33.04], [2.87, 1.95, 32.88], [2.86, 0.16, 32.57], [0.95, 9.93, 31.79], [2.6, 9.53, 31.36], [2.3, 2.69, 31.32], [1.97, 0.21, 29.74], [2.53, 1.95, 29.65], [4.17, 2.45, 29.25], [1.44, 2.74, 28.39], [2.07, 9.56, 28.29], [5.27, 2.13, 27.86], [5.17, 0.29, 27.77], [3.18, 9.86, 27.0], [4.85, 9.64, 26.66], [4.74, 2.86, 26.31]], "largest_force_eV_per_A": 0.053}, "notes_on_the_results": {"warnings": ["The slab of Ge₂ON₂ carries a field, by which its levels are put 0.19 eV lower at the interface than in its middle. The values are less sure for that.", "The joined cell has rearranged, moving an atom of O in ZrSiO₄ by 1.4 Å, and another search could end elsewhere.", "The crystals have begun to react or mix, and the values include that. These atoms have lost at least half of their shortest bonds to their own crystal, and are bonded to the other: 1 O of ZrSiO₄ (from Si to Ge)."]}, "run_times": ["structure search with the learned potential PET-MAD and D3 (176 atoms): 671 s on 16 vCPUs (AMD EPYC).", "r²SCAN+rVV10 potentials and edges of a bulk crystal in our DFT code, 2 runs (10 to 12 atoms): 5 s each on 16 vCPUs (AMD EPYC).", "HSE06 band edges of a bulk crystal in our DFT code, 2 runs (10 to 12 atoms): 9 to 33 s each on 16 vCPUs (AMD EPYC).", "r²SCAN+rVV10 relaxation of a slab in our DFT code, 3 runs (80 to 176 atoms): 56 to 435 s each on 16 vCPUs (AMD EPYC, Intel Xeon).", "r²SCAN+rVV10 single point of a slab in our DFT code, 3 runs (80 to 176 atoms): 25 to 140 s each on 16 vCPUs (AMD EPYC, Intel Xeon)."]}